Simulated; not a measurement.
{"formula": "RaBi2Nb2O9", "space_group": "Fmm2", "property": "Bader charges", "method": {"name": "r²SCAN, with Bader's analysis of the density", "program": "our DFT code", "known_error": "In our tests on over 100 crystals, our DFT code's and VASP's mean charges of an element differed by 0.01 e in the median, and by about 0.3 e at most, in perchlorates, where our DFT code's match a calculation with all the electrons."}, "notes": ["Sites are numbered by element in the order of the structure's list, and are given only where an element's atoms differ by 0.05 e or more.", "A Bader charge is not an oxidation state: in a salt it's usually smaller, and in an alloy it also counts how the atoms share the space.", "Our own script averages the atoms' charges, and gives any maximum of the density on a bond between two like atoms of a non-metal or metalloid to those atoms.", "The values leave out spin–orbit coupling.", "The remaining notes are on the crystal's structure and ground state.", "Nearly all the compounds of Ra from which the hull is built are copies of like elements' compounds, so a missing competing phase is likelier than usual.", "With spin–orbit coupling a gap in r²SCAN is usually too narrow, so it needn't be nearer the real one than the gap without."], "structure": {"cell": {"a": 5.685, "b": 25.113, "c": 5.74}, "sites": [["Ra", "4a", 0, 0, 0], ["Bi", "8c", 0, 0.2013, 0.1162], ["Nb", "8c", 0, 0.0871, 0.5162], ["O", "4a", 0, 0, 0.4869], ["O", "8b", 0.25, 0.25, 0.2988], ["O", "8c", 0, 0.1606, 0.4702], ["O", "16e", 0.2487, 0.0814, 0.7349]], "relaxed_in": "r²SCAN", "starting_structure": "a guess, made by putting other elements into another crystal's structure, with its cell estimated from like compounds, by learned potentials and a fit to DFT's volumes"}, "values": {"mean_charges_e": {"Ra": 1.62, "Bi": 1.97, "Nb": 2.82, "O": -1.25}, "charges_of_unlike_sites_e": {"O1": -1.38, "O2": -1.23, "O3": -1.18, "O4": -1.26}, "mean_basin_volumes_Å3": {"Ra": 22.6, "Bi": 20.3, "Nb": 9.3, "O": 13.7}}, "ground_state": {"method": "r²SCAN", "program": "our DFT code", "energy_above_hull_meV_per_atom": 20, "magnetic_order": "none"}, "notes_on_the_results": {"notes": ["The remaining notes are on the crystal's structure and ground state.", "The crystal's relaxation began in space group Cmc2_1 with 28 atoms in the primitive cell, and ended within 0.03 Å of the higher symmetry of space group Fmm2.", "Without spin–orbit coupling, a wide gap in r²SCAN of an oxide of Bi is typically within about 10% of the measured edge of absorption."]}, "run_times": {"this_property": ["Our DFT code, r²SCAN single point with Bader charges (14 atoms, 200 k-points): 21 s on 4 vCPUs (AMD EPYC)."]}}